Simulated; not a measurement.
{"reaction": "MoOF4 + SiH3N(CH3)2 → MoO(N(CH3)2)F3 + SiH3F", "what": "Exchange of ligands in the gas: F on Mo changes places with N(CH3)2 on the Si of SiH3N(CH3)2.", "about": "One reaction of two uncharged molecules in the gas. The first is a precursor for atomic layer or chemical vapour deposition, a fragment of one or the product of its earlier exchanges, and the other a co-reactant, etchant, by-product or radical that it may meet. Such reactions run where doses overlap, and are only analogues of those on a surface. The reaction was listed by rule, so the same pair may react faster in another way, and its molecules may never have been made. Each is taken as a monomer, though some, such as BH3 and many of Al's, dimerise. Formulas show which atoms are joined, and no multiple bonds.", "method": {"program": "PySCF 2.15.1, in Gaussian basis sets with density fitting. Elements beyond Kr have scalar-relativistic core potentials, and lighter ones no relativity.", "search": "The learned potential OrbMol-v2 searched each molecule's shapes, conformers and spins. It sought the path from random guesses with the bonds half made, and by drawing the free molecules together, and followed each saddle down on both sides. Isomers of one complex are taken to interconvert freely.", "structures": "The lowest few forms of each molecule and the lowest path's saddles were relaxed in ωB97X-D3(BJ), in def2-TZVP with def2-SVP on C and H. So were that path's intermediates, and the reactants' complex and the deepest one where the potential binds them by over 34 kJ/mol, in one whole spin. That functional also gave the harmonic vibrations (by finite differences), the dipoles, the Mayer bond orders and the Hirshfeld charges, whose free atoms are spherical, spin-restricted Hartree–Fock ones. A structure that is marked as repeated is ωB97X-V's instead, as are its vibrations.", "energies": "Single points on those structures in def2-TZVPD, with no counterpoise correction. ωB97M-V is the main method, and each molecule has the spin that is lowest in it. Open shells are unrestricted, and so is a singlet saddle, pair's complex or molecule with a partly filled d shell, where ωB97X-D3(BJ) finds that lower. Those states were tested for stability only in that functional, from which the others start. The d⁰ molecules of Cr, Ru and Os were tested too, unless a doubt says otherwise, but are taken as open shells only where all four functionals prefer that by 8 kJ/mol or more, since exact exchange favours it. Other singlet molecules are restricted and untested. r²SCAN has no exact exchange, and usually puts barriers too low. Spin–orbit coupling is left out, but for the levels of free O, OH and halogen atoms, which are from separate first-order PBE0 runs in our DFT code.", "CCSD(T)": "On restricted Hartree–Fock orbitals with a frozen core, in def2-TZVPP, plus MP2's change on going to def2-QZVPP. It isn't extrapolated to a complete basis. Transition metals' outer s and p shells, and the d shells of Ga to Br and In to I, are correlated in these valence bases with no counterpoise correction, which overbinds their saddles and complexes (by up to 26 kJ/mol, or 39%, in a few tests in MP2).", "thermal_terms": "Ideal gases at 1 bar, of rigid rotors with unscaled harmonic vibrations, each in one conformer. The entropy of modes under about 100 cm⁻¹ is damped by Grimme's formula. All the methods share these terms.", "rates": "Transition-state theory from the free reactants over each saddle, with Eckart's tunnelling. That is in series with their meeting, as hard spheres 5 Å across, and with the products' parting, by detailed balance with such a meeting (or for a single product, with its falling apart at kT/h). They're forward rates, in the limit of high pressure, with any complex in a steady state. An error of 10 kJ/mol changes one eightfold at 300 °C. The shared entropies' error can be tenfold too, and isn't in the spread."}, "known_errors": ["Against measurements on small molecules, ωB97M-V missed three of our five marks. Its reaction enthalpies are off by 7 kJ/mol on average (8%) in 27 cases with no transition metal, which passed, and by 20 (24%) in 14 with one, which missed. Its 16 rates of abstraction are off threefold on average, which passed. Its 12 other rates are off twentyfold, and their changes between like cases by 106%, which missed. The worst are its only two of transition metals: Ti(NMe2)4 with NH3 is ten million times too slow, for no known reason, and Fe(CO)4 with H2, which changes spin, 20,000 times too fast. Its 20 activation energies are off by 7 kJ/mol (42%), which missed. In that order CCSD(T), which lacks that Ti case, is off by 6%, 16%, elevenfold, eightfold and 21%. Four more cases have no calculated rate. Nearly all the rates are of silanes and germanes, and none is of Mo, W, Ru, Rh or Ir, nor of an exchange between centres, a silylation, an addition to an oxo or a transfer of O.", "In 47 random cases with a rate, most of them small, a separate search from other random starts gave one over ten times higher in 1 (2%), by 300,000 times, and over ten times lower in 2.", "DFT refines only the potential's lowest saddle for a stage, unless that fails. "], "molecules": {"MoOF4": {"spin": "singlet", "reacting_bonds": ["Mo–F 1.84 Å, order 0.90"], "charges_e": ["Mo +1.13"], "dipole_D": 0.24, "symmetry_number": 4}, "SiH3N(CH3)2": {"spin": "singlet", "reacting_bonds": ["Si–N 1.72 Å, order 1.11"], "charges_e": ["Si +0.34"], "dipole_D": 1.06, "symmetry_number": 1}, "MoO(N(CH3)2)F3": {"spin": "singlet", "reacting_bonds": ["Mo–N 1.87 Å, order 1.21"], "charges_e": ["Mo +0.99"], "dipole_D": 6.05, "symmetry_number": 1}, "SiH3F": {"spin": "singlet", "reacting_bonds": ["Si–F 1.61 Å, order 1.06"], "charges_e": ["Si +0.43"], "dipole_D": 1.32, "symmetry_number": 3}}, "reaction_enthalpy_at_298_K_kJ_mol": {"ωB97M-V": -69.3, "PW6B95-D3(BJ)": -79.6, "PBE0-D3(BJ)": -74.1, "r²SCAN-D4": -70.5, "CCSD(T)": -91.9, "range": "22.6 kJ/mol, 29% of their mean size", "signs": "agree"}, "of_which_zero_point_kJ_mol": -0.8, "reaction_entropy_at_298_K_J_mol_K": -1.4, "ωB97M-V_reaction_free_energy_at_1_bar_kJ_mol": {"100 °C": -68.2, "200 °C": -67.2, "300 °C": -66.1, "400 °C": -64.8}, "paths": [{"whole_spin": "singlet", "tries": 128, "path": "The lowest found. A lower one may exist.", "stages": [{"repeated": "So it was repeated in ωB97X-V, which gave any structure and vibrations here. ", "saddle_between": "the reactants' complex and the products' complex, by descents on the potential, whose saddle is like this one", "imaginary_mode_cm-1": "221i", "enthalpy_over_the_free_reactants_at_298_K_kJ_mol": {"ωB97M-V": -26.5, "PW6B95-D3(BJ)": -25.5, "PBE0-D3(BJ)": -17.3, "r²SCAN-D4": -21.2, "range": "9.2 kJ/mol, 41% of their mean size", "signs": "agree"}, "of_which_zero_point_kJ_mol": 8.4, "entropy_at_298_K_J_mol_K": -198.6, "parting": ["Mo–F 2.21 Å, order 0.31", "Si–N 2.05 Å, order 0.55"], "forming": ["Mo–N 2.12 Å, order 0.67", "Si–F 1.79 Å, order 0.64"], "charge_on_the_first_reactants_atoms_e": -0.02, "structure_Å": "Mo 0.00 0.00 0.00; F -0.88 1.47 0.67; F 1.32 -1.04 -0.76; F 1.35 1.59 -0.73; F -0.84 0.18 -1.62; O -0.77 -1.17 0.85; C 2.58 -0.43 1.55; H 2.20 -1.42 1.86; H 3.12 -0.54 0.60; H 3.29 -0.07 2.31; N 1.47 0.54 1.43; C 0.93 0.79 2.79; H 1.72 1.28 3.39; H 0.06 1.46 2.74; H 0.65 -0.16 3.27; Si 2.20 2.30 0.67; H 3.00 3.06 -0.33; H 3.29 2.09 1.69; H 1.18 3.19 1.27"}], "lowest_complexes_found": [{"what": "the products' complex", "enthalpy_over_the_free_reactants_at_298_K_kJ_mol": {"ωB97M-V": -100.8, "PW6B95-D3(BJ)": -111.1, "PBE0-D3(BJ)": -97.0, "r²SCAN-D4": -101.3, "range": "14.1 kJ/mol, 14% of their mean size", "signs": "agree"}, "entropy_at_298_K_J_mol_K": -153.9, "parting": ["Mo–F 2.57 Å, order 0.14", "Si–N 4.55 Å, order 0.00"], "forming": ["Mo–N 1.90 Å, order 1.18", "Si–F 1.64 Å, order 0.88"], "charge_on_the_first_reactants_atoms_e": -0.27}, {"what": "the reactants' complex", "enthalpy_over_the_free_reactants_at_298_K_kJ_mol": {"ωB97M-V": -85.3, "PW6B95-D3(BJ)": -80.5, "PBE0-D3(BJ)": -74.7, "r²SCAN-D4": -78.8, "range": "10.6 kJ/mol, 13% of their mean size", "signs": "agree"}, "entropy_at_298_K_J_mol_K": -187.5, "parting": ["Mo–F 1.86 Å, order 0.86", "Si–N 1.78 Å, order 0.89"], "forming": ["Mo–N 2.47 Å, order 0.31", "Si–F 2.81 Å, order 0.04"], "charge_on_the_first_reactants_atoms_e": -0.11}]}], "rates": {"°C": [100, 200, 300, 400], "log10_rate_constant_cm3_per_molecule_and_s": {"ωB97M-V": [-13.1, -13.7, -14.0, -14.2], "PW6B95-D3(BJ)": [-13.2, -13.8, -14.1, -14.3], "PBE0-D3(BJ)": [-14.4, -14.7, -14.8, -14.9], "r²SCAN-D4": [-13.8, -14.3, -14.5, -14.6], "range": [1.3, 1.0, 0.8, 0.7]}, "ωB97M-V_log10_chance_per_collision": [-3.6, -4.2, -4.6, -4.8], "ωB97M-V_limited_at_300_°C_by": "a saddle", "ωB97M-V_tunnelling_factor_at_the_highest_saddle": [1.0, 1.0, 1.0, 1.0]}, "doubts": ["Some of these results are doubtful; see the notes after them."], "notes_on_the_results": {"doubts": ["Its highest saddle lies below the free reactants in electronic energy, where transition-state theory overstates the rate. No barrier was sought on the way into the complex before it."]}, "run_times": ["search over shapes, conformers and spins, with the learned potential OrbMol-v2, 4 runs (5 to 14 atoms): 13 to 84 s each on 4 vCPUs (AMD EPYC, Intel Xeon).", "ωB97X-D3(BJ) relaxations and vibrations, and single points in four functionals, in PySCF, 2 runs (6 to 14 atoms): 175 to 990 s each on 8 vCPUs (AMD EPYC, Intel Xeon).", "ωB97X-D3(BJ) relaxations and vibrations, and single points in four functionals, in PySCF, 2 runs (5 to 13 atoms): 30 to 245 s each on 4 vCPUs (AMD EPYC).", "search for a reaction's path, with the learned potential OrbMol-v2, 2 runs (19 atoms): 621 to 798 s each on 16 vCPUs (AMD EPYC).", "ωB97X-D3(BJ) saddle search and vibrations, and single points in four functionals, in PySCF (19 atoms): 1,464 s on 16 vCPUs (AMD EPYC).", "ωB97X-V saddle search and vibrations, and single points in four functionals, in PySCF (19 atoms): 1,895 s on 32 vCPUs (AMD EPYC).", "ωB97X-D3(BJ) relaxation of a complex, its vibrations, and single points in four functionals, in PySCF, 2 runs (19 atoms): 1,737 to 2,246 s each on 16 vCPUs (AMD EPYC, Intel Xeon).", "CCSD(T) in a triple-zeta basis, and MP2 in that and a quadruple-zeta one, in PySCF, 2 runs (6 to 13 atoms): 349 to 485 s each on 8 vCPUs (AMD EPYC).", "CCSD(T) in a triple-zeta basis, and MP2 in that and a quadruple-zeta one, in PySCF (14 atoms): 3,729 s on 32 vCPUs (AMD EPYC).", "CCSD(T) in a triple-zeta basis, and MP2 in that and a quadruple-zeta one, in PySCF (5 atoms): 18 s on 4 vCPUs (AMD EPYC)."]}